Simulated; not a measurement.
{"formula": "Ca2Pt9Al16", "space_group": "Immm", "property": "Bader charges", "method": {"name": "r²SCAN, with Bader's analysis of the density", "program": "our DFT code", "known_error": "In our tests on over 100 crystals, our DFT code's and VASP's mean charges of an element differed by 0.01 e in the median, and by about 0.3 e at most, in perchlorates, where our DFT code's match a calculation with all the electrons."}, "notes": ["Sites are numbered by element in the order of the structure's list, and are given only where an element's atoms differ by 0.05 e or more.", "A Bader charge is not an oxidation state: in a salt it's usually smaller, and in an alloy it also counts how the atoms share the space.", "Our own script averages the atoms' charges, and gives any maximum of the density on a bond between two like atoms of a non-metal or metalloid to those atoms.", "Electrons between the atoms, as in an electride, count as an atom's unless the density has a maximum there.", "The values leave out spin–orbit coupling."], "values": {"mean_charges_e": {"Ca": 1.43, "Pt": -3.7, "Al": 1.9}, "charges_of_unlike_sites_e": {"Pt1": -3.76, "Pt2": -2.95, "Pt3": -4.37, "Pt4": -3.72, "Al1": 1.9, "Al2": 1.84, "Al3": 2.01, "Al4": 1.95, "Al5": 1.78}, "mean_basin_volumes_Å3": {"Ca": 13.8, "Pt": 34.6, "Al": 7.0}}, "structure": {"cell": {"a": 4.145, "b": 11.884, "c": 18.316}, "sites": [["Ca", "4i", 0, 0, 0.2289], ["Pt", "2a", 0, 0, 0], ["Pt", "4h", 0, 0.251, 0.5], ["Pt", "4j", 0.5, 0, 0.377], ["Pt", "8l", 0, 0.3133, 0.3408], ["Al", "4g", 0, 0.3845, 0], ["Al", "4j", 0.5, 0, 0.0871], ["Al", "8l", 0, 0.1183, 0.3921], ["Al", "8l", 0, 0.1698, 0.0805], ["Al", "8l", 0, 0.308, 0.2052]], "relaxed_in": "r²SCAN", "starting_structure": "a guess, made by putting other elements into another crystal's structure, and relaxing or resizing it with learned potentials"}, "ground_state": {"method": "r²SCAN", "program": "our DFT code", "energy_above_hull_meV_per_atom": 6, "magnetic_order": "none"}, "run_times": {"this_property": ["Our DFT code, r²SCAN single point with Bader charges (27 atoms, 216 k-points): 32 s on 16 vCPUs (AMD EPYC)."]}}